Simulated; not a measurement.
{"formula": "Y3Mo2N6", "space_group": "I4/mmm", "property": "orbital make-up of the electronic states", "method": {"name": "r²SCAN, with Löwdin's projections of the states", "program": "our DFT code", "known_error": "In our tests on 61 crystals, our DFT code and VASP agreed within 0.05 eV on a centre and 1 point on a share nine times in ten, but another choice of orbitals often changes a share by 10 to 60% of itself, and typically moves a centre by 0.1 eV, or by 0.3 for an early metal's d and 0.7 for a metal's p."}, "notes": ["Our DFT code projects the states on free atoms' orbitals, made orthogonal by Löwdin's method, and our own script averages over energy, so counts and shares are approximate.", "A shell's centre is the mean energy of the middle 80% of its filled states, over all its element's atoms, and its marks are the means around their 10% and 90% points. Its count includes its share of the bonds, so a formally empty shell has one too.", "What a shell has below the lowest energy that is counted, as in the 2s bands of N, O and F, is left out, so its count can be short.", "Energies are from the Fermi level, and states are counted down to −12 eV. A shell may have gaps between its marks, so its centre is a mean and needn't be a level. Weight in a distant band can pull a mark far out, and the centre too.", "Densities of states are of both spins, and are converged to about 5%, except beside narrow peaks and in dips. Those at the Fermi level are averaged over about 0.1 eV, so beside a steep edge they take in its tail.", "The rest of the states lies in shells that aren't named, such as most elements' outer s, or in no orbital, as between the atoms. Most metals' empty p shells aren't projected on, so their neighbours' counts and shares take in part of that weight.", "The d shell of Y is wide enough to take in part of the neighbours' states, so its weight in the filled states and at the Fermi level can be too high."], "structure": {"cell": {"a": 3.923, "c": 18.696}, "sites": [["Y", "2a", 0, 0, 0], ["Y", "4e", 0, 0, 0.1803], ["Mo", "4e", 0, 0, 0.4031], ["N", "4e", 0, 0, 0.2994], ["N", "8g", 0, 0.5, 0.0846]], "relaxed_in": "r²SCAN", "starting_structure": "a guess, made by putting other elements into a structure that a learned potential had relaxed, and scaling its cell"}, "values": {"filled_shells": {"Y 4d": {"electrons_per_atom": 1.4, "centre_eV": -4.12, "lower_mark_eV": -6.4, "upper_mark_eV": -1.0}, "Mo 4d": {"electrons_per_atom": 4.0, "centre_eV": -5.01, "lower_mark_eV": -7.1, "upper_mark_eV": -0.6}, "N 2p": {"electrons_per_atom": 4.1, "centre_eV": -4.47, "lower_mark_eV": -6.7, "upper_mark_eV": -2.4}}, "states_at_the_fermi_level_per_eV_per_atom": 0.33, "mean_states_per_eV_per_atom_in_ranges_from_the_fermi_level": {"−1.5 to 0 eV": 0.18, "−0.3 to 0 eV": 0.3, "0 to 0.3 eV": 0.32, "0 to 1.5 eV": 0.47}, "shares_at_the_fermi_level_percent": {"Mo 4d": 50, "N 2p": 28, "Y 4d": 18, "the rest": 5}, "states_at_the_fermi_level_per_eV_per_atom_of_its_element": {"Y 4d": 0.22, "Mo 4d": 0.9, "N 2p": 0.17}}, "ground_state": {"method": "r²SCAN", "program": "our DFT code", "energy_above_hull_meV_per_atom": 127, "magnetic_order": "none"}, "notes_on_the_results": {"notes": ["Within 1.5 eV of the Fermi level the density of states, per eV and atom and averaged over about 0.1 eV, is highest (0.64) at the upper end of that range. Within 1.5 eV of the Fermi level it is lowest (0.051) at the lower end of that range."]}, "run_times": {"this_property": ["Our DFT code, r²SCAN single point with density of states (11 atoms, 9×9×9 k-mesh, 17×17×17 k-mesh for the density of states): 19 s on 16 vCPUs (AMD EPYC)."]}}